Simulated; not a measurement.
{"formula": "Mn2Pd9As", "space_group": "P4/mmm", "property": "magnetic ground state among collinear orders", "method": {"name": "r²SCAN", "program": "dft", "known_error": "On metals of V to Ni other than oxides and halides in our tests, it told rightly whether a magnet has a net moment or is an antiferromagnet in 82 of 96, made strong magnets' net moments 14% too large on average, and gave moments to 13 of 22 that have no magnetic order. Its competing phases and elements may have used any of our builds. Put on one zero, their energies agreed within 0.13 meV per atom in nine of ten, but about one magnetic run in fifty ended in another state."}, "notes": ["The moments are spins alone, and a site's is that within a sphere whose radius is about 0.4 of its atom's shortest bond.", "A label such as Pd1 counts that element's sites, in the structure's order.", "Moments that are too large can reverse the polarisation's sign, as they do in iron.", "In our tests r²SCAN made most magnetic metals' net moments too large, a few by over half. A weak moment can be several times too large, and even a large one may not be real."], "caution": "Some of these results are doubtful; see the notes after them.", "structure": {"cell": {"a": 3.906, "c": 11.729}, "sites": [["Mn", "2g", 0, 0, 0.3359], ["Pd", "1c", 0.5, 0.5, 0], ["Pd", "2e", 0, 0.5, 0.5], ["Pd", "2h", 0.5, 0.5, 0.3329], ["Pd", "4i", 0, 0.5, 0.1666], ["As", "1a", 0, 0, 0]], "relaxed_in": "r²SCAN", "starting_structure": "a guess, made by putting other elements into a known structure and scaling its cell"}, "values": {"magnetic_order": "ferromagnetic", "kind_of_order_is_decided_in_this_method": false, "net_moment_μB_per_formula_unit": 9.9, "magnetisation_T": 0.64, "site_moments_μB": {"Mn": 4.18, "Pd1": 0.08, "Pd2": 0.23, "Pd3": 0.23, "Pd4": 0.13}, "spin_polarisation_at_fermi_level_percent": -21, "list_of_orders": [{"order": "parallel spins", "energy_meV_per_magnetic_atom": 0}, {"order": "spins opposed in none of the Mn–Mn pairs at 3.85 Å, none at 3.91 Å and all at 7.88 Å", "energy_meV_per_magnetic_atom": 2.3}, {"order": "spins opposed in all of the Mn–Mn pairs at 3.85 Å, none at 3.91 Å and none at 7.88 Å", "energy_meV_per_magnetic_atom": 21}, {"order": "spins opposed in none of the Mn–Mn pairs at 3.85 Å, 1/4 at 3.91 Å and none at 7.88 Å", "energy_meV_per_magnetic_atom": 22}]}, "ground_state": {"method": "r²SCAN", "program": "dft", "energy_above_hull_meV_per_atom": 77}, "notes_on_the_results": {"notes": ["By their coarse meshes of k-points, the list's energies can be several meV off.", "The polarisation is averaged over about 0.1 eV, and is negative since it favours the minority spin.", "The magnetic order is undecided, since the lowest states are too close to rank with confidence. One of them has opposed spins and no net moment, and the values are for another.", "This is the lowest state found from 13 collinear starts. The list's distances and energies, per Mn, are from rougher runs with fewer k-points, on the structure relaxed from parallel spins. With the full k-points, and relaxed only where that promised a gain, the best other state lies 1.5 meV per Mn higher. The list leaves out further states, from +26 up."]}}